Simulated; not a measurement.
{"reaction": "RuH2(O)F2 + AlH3 → RuH3(O)F + AlH2F", "what": "Exchange of ligands in the gas: F on Ru changes places with H on the Al of AlH3.", "about": "One reaction of two uncharged molecules in the gas. The first is a precursor for atomic layer or chemical vapour deposition, a fragment of one or the product of its earlier exchanges, and the other a co-reactant, etchant, by-product or radical that it may meet. Such reactions run where doses overlap, and are only analogues of those on a surface. The reaction was listed by rule, so the same pair may react faster in another way, and its molecules may never have been made. Each is taken as a monomer, though some, such as BH3 and many of Al's, dimerise. Formulas show which atoms are joined, and no multiple bonds.", "method": {"program": "PySCF 2.15.1, in Gaussian basis sets with density fitting. Elements beyond Kr have scalar-relativistic core potentials, and lighter ones no relativity.", "search": "The learned potential OrbMol-v2 searched each molecule's shapes, conformers and spins. It sought the path from random guesses with the bonds half made, and by drawing the free molecules together, and followed each saddle down on both sides. Isomers of one complex are taken to interconvert freely.", "structures": "The lowest few forms of each molecule and the lowest path's saddles were relaxed in ωB97X-D3(BJ), in def2-TZVP with def2-SVP on C and H. So were that path's intermediates, and the reactants' complex and the deepest one where the potential binds them by over 34 kJ/mol, in one whole spin. That functional also gave the harmonic vibrations (by finite differences), the dipoles, the Mayer bond orders and the Hirshfeld charges, whose free atoms are spherical, spin-restricted Hartree–Fock ones. A structure that is marked as repeated is ωB97X-V's instead, as are its vibrations.", "energies": "Single points on those structures in def2-TZVPD, with no counterpoise correction. ωB97M-V is the main method, and each molecule has the spin that is lowest in it. Open shells are unrestricted, and so is a singlet saddle, pair's complex or molecule with a partly filled d shell, where ωB97X-D3(BJ) finds that lower. Those states were tested for stability only in that functional, from which the others start. The d⁰ molecules of Cr, Ru and Os were tested too, unless a doubt says otherwise, but are taken as open shells only where all four functionals prefer that by 8 kJ/mol or more, since exact exchange favours it. Other singlet molecules are restricted and untested. r²SCAN has no exact exchange, and usually puts barriers too low. Spin–orbit coupling is left out, but for the levels of free O, OH and halogen atoms, which are from separate first-order PBE0 runs in our DFT code.", "CCSD(T)": "On restricted Hartree–Fock orbitals with a frozen core, in def2-TZVPP, plus MP2's change on going to def2-QZVPP. It isn't extrapolated to a complete basis. Transition metals' outer s and p shells, and the d shells of Ga to Br and In to I, are correlated in these valence bases with no counterpoise correction, which overbinds their saddles and complexes (by up to 26 kJ/mol, or 39%, in a few tests in MP2).", "thermal_terms": "Ideal gases at 1 bar, of rigid rotors with unscaled harmonic vibrations, each in one conformer. The entropy of modes under about 100 cm⁻¹ is damped by Grimme's formula. All the methods share these terms.", "rates": "Transition-state theory from the free reactants over each saddle, with Eckart's tunnelling. That is in series with their meeting, as hard spheres 5 Å across, and with the products' parting, by detailed balance with such a meeting (or for a single product, with its falling apart at kT/h). They're forward rates, in the limit of high pressure, with any complex in a steady state. An error of 10 kJ/mol changes one eightfold at 300 °C. The shared entropies' error can be tenfold too, and isn't in the spread."}, "known_errors": ["Against measurements on small molecules, ωB97M-V missed three of our five marks. Its reaction enthalpies are off by 7 kJ/mol on average (8%) in 27 cases with no transition metal, which passed, and by 20 (24%) in 14 with one, which missed. Its 16 rates of abstraction are off threefold on average, which passed. Its 12 other rates are off twentyfold, and their changes between like cases by 106%, which missed. The worst are its only two of transition metals: Ti(NMe2)4 with NH3 is ten million times too slow, for no known reason, and Fe(CO)4 with H2, which changes spin, 20,000 times too fast. Its 20 activation energies are off by 7 kJ/mol (42%), which missed. In that order CCSD(T), which lacks that Ti case, is off by 6%, 16%, elevenfold, eightfold and 21%. Four more cases have no calculated rate. Nearly all the rates are of silanes and germanes, and none is of Mo, W, Ru, Rh or Ir, nor of an exchange between centres, a silylation, an addition to an oxo or a transfer of O.", "In 47 random cases with a rate, most of them small, a separate search from other random starts gave one over ten times higher in 1 (2%), by 300,000 times, and over ten times lower in 2.", "DFT refines only the potential's lowest saddle for a stage, unless that fails. "], "molecules": {"RuH2(O)F2": {"search": "This form is from a further search, which made its ligands change places. It's 14 kJ/mol under the first search's in ωB97M-V.", "spin": "singlet", "reacting_bonds": ["Ru–F 1.87 Å, order 0.75"], "charges_e": ["Ru +0.75"], "dipole_D": 3.32, "symmetry_number": 1}, "AlH3": {"spin": "singlet", "reacting_bonds": ["Al–H 1.59 Å, order 0.95"], "charges_e": ["Al +0.49"], "dipole_D": 0.0, "symmetry_number": 6}, "RuH3(O)F": {"spin": "singlet", "reacting_bonds": ["Ru–H 1.57 Å, order 0.89"], "charges_e": ["Ru +0.62"], "dipole_D": 2.28, "symmetry_number": 1}, "AlH2F": {"spin": "singlet", "reacting_bonds": ["Al–F 1.66 Å, order 1.08"], "charges_e": ["Al +0.61"], "dipole_D": 1.37, "symmetry_number": 2}}, "reaction_enthalpy_at_298_K_kJ_mol": {"ωB97M-V": -221.2, "PW6B95-D3(BJ)": -216.9, "PBE0-D3(BJ)": -215.6, "r²SCAN-D4": -205.2, "CCSD(T)": -226.2, "range": "21.0 kJ/mol, 10% of their mean size", "signs": "agree"}, "of_which_zero_point_kJ_mol": 5.5, "reaction_entropy_at_298_K_J_mol_K": 13.7, "ωB97M-V_reaction_free_energy_at_1_bar_kJ_mol": {"100 °C": -226.3, "200 °C": -227.5, "300 °C": -228.7, "400 °C": -229.8}, "paths": [{"whole_spin": "singlet", "tries": 64, "path": "The lowest found. A lower one may exist.", "stages": [{"repeated": "So it was repeated in ωB97X-V, which gave any structure and vibrations here.", "no_saddle_in_DFT": "On the potential the free reactants can fall together into the products' complex with no barrier. ωB97X-V single points at 21 places on that approach, from +1 to -351 kJ/mol over those molecules in their lowest spins (with the zero of the first run), rise by 10 kJ/mol, so there may be a barrier of up to about that, but a search from their top found no saddle of this reaction."}]}], "rates": {"no_saddle": "The methods enter only by the reaction's free energy, so their agreement says nothing of the rate's error.", "°C": [100, 200, 300, 400], "log10_rate_constant_cm3_per_molecule_and_s": {"hard spheres": [-9.4, -9.3, -9.3, -9.2]}, "ωB97M-V_log10_chance_per_collision": [0.0, 0.0, 0.0, 0.0], "ωB97M-V_limited_at_300_°C_by": "the reactants' meeting, so this is only a ceiling, and the need to line up can make the real rate far lower"}, "doubts": ["Some of these results are doubtful; see the notes after them."], "notes_on_the_results": {"doubts": ["In ωB97X-D3(BJ) RuH2(O)F2 has a singlet form at least 126 kJ/mol lower, in which a new H–O bond has formed, so it may not last.", "In ωB97X-D3(BJ) RuH3(O)F has a triplet form at least 107 kJ/mol lower, in which a new H–O bond has formed and a ligand has left the Ru, so it may not last.", "In DFT a singlet complex of the two, or a descent from their saddle, relaxed to a form with a new H–H bond, which isn't listed. So the pair may lose H2 instead of giving these products.", "A stage of the singlet path has no saddle in DFT, and its rate takes that stage to be no bottleneck."]}, "run_times": ["search over shapes, conformers and spins, with the learned potential OrbMol-v2, 4 runs (4 to 6 atoms): 10 to 29 s each on 4 vCPUs (AMD EPYC, Intel Xeon).", "ωB97X-D3(BJ) relaxations and vibrations, and single points in four functionals, in PySCF, 5 runs (6 atoms): 542 to 2,279 s each on 16 vCPUs (AMD EPYC).", "search for forms with the ligands in other places, with the learned potential OrbMol-v2, 3 runs (6 atoms): 17 to 40 s each on 4 vCPUs (AMD EPYC, Intel Xeon).", "ωB97X-D3(BJ) relaxations and vibrations, and single points in four functionals, in PySCF, 2 runs (4 atoms): 15 to 22 s each on 4 vCPUs (AMD EPYC).", "search for a reaction's path, with the learned potential OrbMol-v2 (10 atoms): 153 s on 16 vCPUs (AMD EPYC).", "ωB97X-D3(BJ) single points along a path, and a saddle search from its top, in PySCF (10 atoms): 3,844 s on 8 vCPUs (AMD EPYC).", "ωB97X-V single points along a path, and a saddle search from its top, in PySCF (10 atoms): 4,670 s on 32 vCPUs (AMD EPYC).", "ωB97X-D3(BJ) relaxation of a complex, in PySCF (10 atoms): 574 s on 8 vCPUs (Intel Xeon).", "CCSD(T) in a triple-zeta basis, and MP2 in that and a quadruple-zeta one, in PySCF, 2 runs (6 atoms): 100 to 306 s each on 8 vCPUs (AMD EPYC).", "CCSD(T) in a triple-zeta basis, and MP2 in that and a quadruple-zeta one, in PySCF, 2 runs (4 atoms): 7 to 49 s each on 4 vCPUs (AMD EPYC)."]}